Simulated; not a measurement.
{"formula": "SrRhZn", "space_group": "P4/nmm", "property": "plasma frequency and Fermi velocity", "method": {"name": "r²SCAN", "program": "The DFT code and BoltzTraP2 26.3.1", "known_error": "In our tests on 28 metals, its plasma frequencies missed the measured ones by 13% in the median and were mostly too high, most of all in the magnets Fe and FeSn, at 1.7 and 2.6 times the measured."}, "notes": ["BoltzTraP2 interpolated the bands from 144 irreducible k-points. The sums over the Fermi surface are at 300 K, without spin–orbit coupling. The plasma frequency is Drude's, unscreened. All electrons are taken to have one mean free path λ, which isn't calculated. Correlations that make electrons heavier are left out."], "caution": "The crystal's structure or ground state is in some doubt; see the notes after the results.", "values": {"plasma_frequency_eV": 3.94, "rms_fermi_velocity_1e5_m_per_s": 6.13, "resistivity_times_mean_free_path_1e-16_ohm_m2": 19.9, "lowest_plasma_frequency_eV": 3.18, "highest_plasma_frequency_eV": 4.27, "resistivity_times_mean_free_path_along_best_axis_1e-16_ohm_m2": 17.0, "resistivity_times_mean_free_path_along_worst_axis_1e-16_ohm_m2": 30.2}, "structure": {"origin_choice": 2, "cell": {"a": 4.552, "c": 6.842}, "sites": [["Sr", "2c", 0.25, 0.25, 0.3031], ["Rh", "2a", 0.75, 0.25, 0], ["Zn", "2c", 0.25, 0.25, 0.8386]], "relaxed_in": "r²SCAN", "starting_structure": "a guess, made by putting other elements into another crystal's structure, and relaxing or resizing it with learned potentials"}, "ground_state": {"method": "r²SCAN", "program": "dft", "energy_above_hull_meV_per_atom": 11, "magnetic_order": "none"}, "notes_on_the_results": {"notes": ["The plasma frequency is 4.27 eV in the ab plane and 3.18 along c, with a root mean square of 3.94. On their own k-mesh, these sums have 0.37 states per eV and atom at the Fermi level.", "The resistivity times λ is 17.0 × 10⁻¹⁶ Ω m² in the ab plane and 30.2 along c, with a harmonic mean of 19.9.", "The remaining notes are on the crystal's structure and ground state.", "Learned potentials relaxed some other structures of this formula and put them higher, and DFT didn't calculate them, so one may still be lower."]}, "run_times": {"this_property": ["r²SCAN single point with band energies, 2 runs (6 atoms, 288 k-points): 11 s (bands at 60 k-points) and 15 s (bands at 144 k-points) on 4 vCPUs (AMD EPYC).", "r²SCAN single point with band energies (6 atoms, 288 k-points, bands at 320 k-points): 8 s on 16 vCPUs (AMD EPYC).", "BoltzTraP2, band interpolation and Boltzmann transport, 2 runs (6 atoms, 3 bands): 3 s (60 irreducible k-points) and 3 s (144 irreducible k-points) on 4 vCPUs (AMD EPYC).", "Together these used 4.3 vCPU-minutes."]}}